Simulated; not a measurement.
{"formula": "Na2BiAtO6", "space_group": "P2_1/c", "property": "band gap", "method": {"name": "HSE06, without phonons or spin–orbit coupling, but for the values that name the coupling", "program": "dft", "known_error": "In our tests on 56 compounds of Tl, Pb or Bi, HSE06 without spin–orbit coupling missed the measured gap by 0.5 eV on average, and was usually too wide."}, "notes": ["The change that spin–orbit coupling makes to the gap is from HSE06 made self-consistent with it.", "In our tests on 16 gaps under 4 eV, HSE06 with the coupling was 0.2 eV narrower than measured on average, and it can be 1 eV narrower in an ionic crystal.", "Coordinates of k are in the reciprocal axes of the conventional cell.", "The remaining notes are on the crystal's structure and ground state.", "Nearly all the compounds of At from which the hull is built are copies of like elements' compounds, so a missing competing phase is likelier than usual.", "Spin–orbit coupling, left out unless a result names it, is strong in At. In our r²SCAN tests it raised four astatides' formation energies by 0.2 eV per At atom, lowered KAtF₄'s by as much, and narrowed the astatides' gaps by up to 0.9 eV."], "structure": {"cell": {"a": 5.671, "b": 5.806, "c": 9.901, "beta": 125.01}, "sites": [["Na", "4e", 0.2608, 0.0467, 0.7496], ["Bi", "2a", 0, 0, 0], ["At", "2d", 0.5, 0, 0.5], ["O", "4e", 0.14, 0.0407, 0.2483], ["O", "4e", 0.2498, 0.6998, 0.0565], ["O", "4e", 0.3597, 0.1988, 0.0571]], "relaxed_in": "r²SCAN", "starting_structure": "a guess, made by putting other elements into another crystal's structure, with its cell estimated from like compounds, by learned potentials and a fit to DFT's volumes"}, "values": {"band_gap_eV": 0.99, "gap_type": "indirect", "valence_top_at": "zone-boundary point k = (0.5, 0.5, −0.5)", "conduction_bottom_at": "zone-boundary point k = (0.5, 0, −1)", "least_direct_gap_eV": 1.73, "least_direct_gap_at": "zone-boundary point k = (0.5, 0, −1)", "band_gap_with_spin_orbit_eV": 0.74, "least_direct_gap_with_spin_orbit_eV": 1.5}, "ground_state": {"method": "r²SCAN", "program": "dft", "energy_above_hull_meV_per_atom": 29, "band_gap_eV": 0.6, "band_gap_with_spin_orbit_eV": 0.43, "magnetic_order": "none"}, "notes_on_the_results": {"notes": ["The coupling changes the ground state's gap by at most a third, and on average narrows its direct gaps by under a third of the least one, so the bands are taken not to be inverted by it."]}, "run_times": {"this_property": ["HSE06 single point with band energies, 3 runs (20 atoms): from 40 s (36 k-points, bands at 8 k-points) to 95 s (60 k-points, bands at 7 k-points) on 16 vCPUs (Intel Xeon), summing to 3.4 min.", "HSE06+SOC single point with band energies (20 atoms, 36 k-points, bands at 2 k-points): 9.8 min on 32 vCPUs (Intel Xeon).", "Together these used 6.1 vCPU-hours."]}}